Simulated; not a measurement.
{"series": "Paramagnetic pairs with Zn on a site of Ga in zinc-blende GaAs, at the charge +1", "what_changes": "its partner (a small v is a vacancy)", "about": "These values are gathered from the members' own records, and the series may have further members that aren't given here. A pair of members is compared in the methods that have both. The methods disagree on it if two put it in opposite orders, each by more than any stated margin, and it's otherwise too close to tell if one is within that margin. Signs are counted likewise. A percentage is null where the mean size is within the margin. Agreement between methods doesn't show that they're right.", "quantities": [{"quantity": "the principal hyperfine coupling of ⁷⁵As, for the shell and along the axis where it's largest in HSE06, in MHz", "methods_and_checks": ["These are calculated by DFT in VASP, in HSE06, a dielectric-dependent PBE0, r²SCAN and PBEsol, all at HSE06's static structure, with no spin–orbit coupling. Even in the hybrids, a small isotropic part can be off by tens of per cent or more for that reason, as each record's tests on radicals show. Each cell has one k-point. For the same spin density a coupling goes as 1/S. Against measured couplings, HSE06's median error in size was 7% for nuclei other than transition-metal guests' own, which passed our check, and 39% for those, which missed it: d³ and d⁵ ions were too small, and the d⁷ and d⁸ ions of Co, Ni and Cu too large."], "members": [{"member": "Ga_As, S = 1", "note": "another state is close", "HSE06": 28.7, "DD-PBE0": 27.0, "r²SCAN": 31.9, "PBEsol": 26.9}, {"member": "v_As, S = 1/2", "note": "never the lowest charge", "HSE06": 70.4, "DD-PBE0": 58.6, "r²SCAN": 75.0, "PBEsol": 50.2}], "agreement": {"margin": 1.0, "all methods": {"on_each_member's_sign": {"agree": 2, "disagree": 0}, "on_each_pair's_order": {"agree": 1, "disagree": 0}}, "DD-PBE0 against HSE06": {"on_each_member's_sign": {"agree": 2, "disagree": 0}, "on_each_pair's_order": {"agree": 1, "disagree": 0}, "mean_difference": -6.75, "mean_absolute_difference_as_percent_of_the_mean_size": 13.6, "mean_absolute_difference_in_changes_between_members_as_percent_of_their_mean_size": 24.2}, "r²SCAN against HSE06": {"on_each_member's_sign": {"agree": 2, "disagree": 0}, "on_each_pair's_order": {"agree": 1, "disagree": 0}, "mean_difference": 3.9, "mean_absolute_difference_as_percent_of_the_mean_size": 7.9, "mean_absolute_difference_in_changes_between_members_as_percent_of_their_mean_size": 3.4}, "PBEsol against HSE06": {"on_each_member's_sign": {"agree": 2, "disagree": 0}, "on_each_pair's_order": {"agree": 1, "disagree": 0}, "mean_difference": -11.0, "mean_absolute_difference_as_percent_of_the_mean_size": 22.2, "mean_absolute_difference_in_changes_between_members_as_percent_of_their_mean_size": 44.1}}}, {"quantity": "the principal hyperfine coupling of ⁶⁹Ga, for the shell and along the axis where it's largest in HSE06, in MHz", "methods_and_checks": ["These are calculated by DFT in VASP, in HSE06, a dielectric-dependent PBE0, r²SCAN and PBEsol, all at HSE06's static structure, with no spin–orbit coupling. Even in the hybrids, a small isotropic part can be off by tens of per cent or more for that reason, as each record's tests on radicals show. Each cell has one k-point. For the same spin density a coupling goes as 1/S. Against measured couplings, HSE06's median error in size was 7% for nuclei other than transition-metal guests' own, which passed our check, and 39% for those, which missed it: d³ and d⁵ ions were too small, and the d⁷ and d⁸ ions of Co, Ni and Cu too large."], "members": [{"member": "Ga_As, S = 1", "note": "another state is close", "HSE06": -254.0, "DD-PBE0": -184.0, "PBEsol": -110.0}, {"member": "v_As, S = 1/2", "note": "never the lowest charge", "HSE06": 972.0, "DD-PBE0": 830.0, "r²SCAN": 920.0, "PBEsol": 708.0}]}]}